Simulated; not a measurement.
{"formula": "La2Pt4AuP3", "space_group": "P-4m2", "property": "plasma frequency and Fermi velocity", "method": {"name": "r²SCAN", "program": "The DFT code and BoltzTraP2 26.3.1", "known_error": "In our tests on 28 metals, its plasma frequencies missed the measured ones by 13% in the median and were mostly too high, most of all in the magnets Fe and FeSn, at 1.7 and 2.6 times the measured."}, "notes": ["BoltzTraP2 interpolated the bands from 680 irreducible k-points. The sums over the Fermi surface are at 300 K, without spin–orbit coupling. The plasma frequency is Drude's, unscreened. All electrons are taken to have one mean free path λ, which isn't calculated. Correlations that make electrons heavier are left out."], "structure": {"cell": {"a": 4.271, "c": 10.308}, "sites": [["La", "2g", 0, 0.5, 0.2476], ["Pt", "1a", 0, 0, 0], ["Pt", "1b", 0.5, 0.5, 0], ["Pt", "2g", 0, 0.5, 0.6562], ["Au", "1c", 0.5, 0.5, 0.5], ["P", "1d", 0, 0, 0.5], ["P", "2g", 0, 0.5, 0.878]], "relaxed_in": "r²SCAN", "starting_structure": "a guess, made by putting other elements into a known structure and scaling its cell"}, "values": {"plasma_frequency_eV": 3.64, "rms_fermi_velocity_1e5_m_per_s": 4.43, "resistivity_times_mean_free_path_1e-16_ohm_m2": 17.6, "lowest_plasma_frequency_eV": 2.58, "highest_plasma_frequency_eV": 4.06, "resistivity_times_mean_free_path_along_best_axis_1e-16_ohm_m2": 14.4, "resistivity_times_mean_free_path_along_worst_axis_1e-16_ohm_m2": 32.1}, "ground_state": {"method": "r²SCAN", "program": "dft", "energy_above_hull_meV_per_atom": 178, "magnetic_order": "none"}, "notes_on_the_results": {"notes": ["The plasma frequency is 4.06 eV in the ab plane and 2.58 along c, with a root mean square of 3.64. On their own k-mesh, these sums have 0.48 states per eV and atom at the Fermi level.", "The resistivity times λ is 14.4 × 10⁻¹⁶ Ω m² in the ab plane and 32.1 along c, with a harmonic mean of 17.6."]}, "run_times": {"this_property": ["r²SCAN single point with band energies (10 atoms, 256 k-points, bands at 50 k-points): 27 s on 4 vCPUs (Intel Xeon).", "r²SCAN single point with band energies, 6 runs (10 atoms, 256 k-points): from 18 s (bands at 126 k-points) to 1.7 min (bands at 320 k-points) on 16 vCPUs (Intel Xeon), summing to 4.2 min.", "BoltzTraP2, band interpolation and Boltzmann transport, 4 runs (10 atoms, 6 bands): from 3 s (50 irreducible k-points) to 6 s (680 irreducible k-points) on 4 vCPUs (AMD EPYC), summing to 18 s.", "Together these used 71 vCPU-minutes."]}}